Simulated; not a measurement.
{"title": "Sb dissolved in NbO-type WN", "series": ["Guests in NbO-type WN, between the sites", "Guests in NbO-type WN, on the N site", "Guests in NbO-type WN, on the W site", "Sb in conducting nitrides, between the sites", "Sb in conducting nitrides, on a metal's site", "Sb in conducting nitrides, on a non-metal's site"], "method": "Plane-wave PAW DFT in our DFT code, in a neutral periodic cell of the ideal crystal, of fixed size, at 0 K, with no zero-point energy or spin–orbit coupling. The learned potential PET-OMat-S 1.0 proposed starting structures, and gives none of the values. r²SCAN relaxed them with quicker settings: a 2×2×2 k-mesh, a smearing of 0.2 eV, coarser grids, larger cores for a host's late metals, and plane waves that fade out around 390 eV. r²SCAN's energies are single points at those structures, on a 6×6×6 mesh (interpolated from a coarser one) with that cutoff at 510 eV and a search for lower electronic and magnetic states, and are extrapolated from a smearing of 0.1 eV to none. PBEsol, RPBE and optB86b-vdW gave single points on the coarse mesh, with spin only where r²SCAN has moments and with those structures stretched to each one's own lattice, and take r²SCAN's correction for the mesh.", "definitions": "A solution energy is that of putting one guest atom in the crystal, and is positive where that costs energy. The guest comes from rhombohedral Sb. A removed host atom goes to a reservoir at either of two limits. Each is where the host meets that pure element (body-centred cubic W; N₂ gas) or, if that comes first, where the other element's vacancies cost nothing. Each method has its own limits, which are named as in r²SCAN. These are outer bounds, which ignore antisites, the host's other compounds and any that the guest would form. A relaxation volume is by how much the defect would swell a free crystal, from the cell's pressure. The strain energy is roughly what that swelling would take off the solution energy, and hasn't been taken off. A route's highest saddle includes the making of any vacancy, and so is its activation energy in equilibrium, along its easiest direction. Routes and sites that aren't listed aren't compared, and may be lower.", "known_errors": "These solution energies haven't been checked against measurements. Interstitials' barriers in compounds haven't been checked against measurements. In tests, a final mesh 1.6 times as dense moved 9 solution energies by 0.03 eV on average (0.9% of their size, and 0.06 eV at most). Cells of twice the size moved 15 solution energies by 0.05 eV on average (1.4% of their size, and 0.19 eV at most). VASP in our DFT code's place moved 9 solution energies by 0.01 eV on average (0.3% of their size, and 0.03 eV at most).", "host": {"name": "NbO-type WN", "structure": "NbO type, which is rock salt with ordered vacancies on a quarter of both sites", "space_group": "Pm-3m (221)", "r²SCAN lattice constants, Å": [4.101, 4.101, 4.101], "r²SCAN bulk modulus, GPa": 371, "supercell": "96 sites, at least 11.6 Å from their images", "formation energy, eV per atom": {"r²SCAN": -0.48, "PBEsol": -0.55, "RPBE": -0.24, "optB86b-vdW": -0.54}, "r²SCAN mean Bader charges, e": {"W": 1.51, "N": -1.51}, "r²SCAN chemical potentials, in eV from the pure elements'": {"W-rich": {"W": 0.0, "N": -0.96}, "N-rich": {"W": -0.96, "N": 0.0}}}, "sites": {"on the W site": {"solution energy, eV": {"against pure W": {"r²SCAN": 5.16, "PBEsol": 4.9, "RPBE": 4.9, "optB86b-vdW": 4.97}, "W-rich": {"r²SCAN": 5.16, "PBEsol": 4.9, "RPBE": 4.9, "optB86b-vdW": 4.97}, "N-rich": {"r²SCAN": 4.2, "PBEsol": 3.8, "RPBE": 4.42, "optB86b-vdW": 3.89}}, "agreement": "r²SCAN, PBEsol, RPBE and optB86b-vdW put its value against pure W from 4.90 to 5.16 eV, a spread of 5% of r²SCAN's value.", "in r²SCAN": {"guest's nearest atoms' distances, Å": {"N": [2.19, 2.19, 2.19, 2.19]}, "guest's Bader charge, e": 1.28, "guest's Bader volume, Å³": 13.9, "guest's moment, μB": 0.0, "relaxation volume, Å³": 5.1, "those distances in the perfect crystal, Å": {"N": [2.05, 2.05, 2.05, 2.05]}, "guest's distance from the site, Å": 0.0, "largest move of a host atom, Å": 0.14, "strain energy of the fixed cell, eV": 0.03, "atoms around the guest (x y z from it, Å)": "N 2.19 0.00 0.00; N 0.00 0.00 2.19; N -2.19 0.00 0.00; N 0.00 0.00 -2.19; W -2.07 2.04 0.00; W 2.07 -2.04 0.00; W 2.07 2.04 0.00; W -2.07 -2.04 0.00; W 0.00 -2.05 -2.07; W 0.00 2.04 -2.07; W 0.00 2.05 2.07; W 0.00 -2.05 2.07"}}, "on the N site": {"solution energy, eV": {"against pure N": {"r²SCAN": 7.49, "PBEsol": 7.28, "RPBE": 6.86, "optB86b-vdW": 7.47}, "W-rich": {"r²SCAN": 6.53, "PBEsol": 6.19, "RPBE": 6.39, "optB86b-vdW": 6.39}, "N-rich": {"r²SCAN": 7.49, "PBEsol": 7.28, "RPBE": 6.86, "optB86b-vdW": 7.47}}, "agreement": "r²SCAN, PBEsol, RPBE and optB86b-vdW put its value against pure N from 6.86 to 7.49 eV, a spread of 8% of r²SCAN's value.", "in r²SCAN": {"guest's nearest atoms' distances, Å": {"N": [2.11, 2.11, 2.11, 2.11, 2.59], "W": [2.74, 2.74, 2.74, 2.74]}, "guest's Bader charge, e": 1.35, "guest's Bader volume, Å³": 13.3, "guest's moment, μB": 0.0, "relaxation volume, Å³": 15.2, "those distances in the perfect crystal, Å": {"W": [2.05, 2.05, 2.05, 2.05]}, "guest's distance from the site, Å": 1.46, "largest move of a host atom, Å": 0.22, "strain energy of the fixed cell, eV": 0.24, "atoms around the guest (x y z from it, Å)": "N -2.02 0.00 -0.60; N 0.00 -2.02 -0.60; N 0.00 2.02 -0.60; N 2.02 0.00 -0.60; N 0.00 0.00 -2.59; W -2.24 0.00 1.58; W 0.00 -2.24 1.58; W 0.00 2.24 1.58; W 2.24 0.00 1.58; W -2.15 -2.15 -0.58; W -2.15 2.15 -0.58; W 2.15 -2.15 -0.58; W 2.15 2.15 -0.58; W 0.00 2.08 -2.70; W 2.08 0.00 -2.70; W 0.00 -2.08 -2.70; W -2.08 0.00 -2.70"}}, "added, as an interstitial": {"solution energy, eV": {"r²SCAN": 5.82, "PBEsol": 5.13, "RPBE": 5.66, "optB86b-vdW": 5.35}, "agreement": "r²SCAN, PBEsol, RPBE and optB86b-vdW put it from 5.13 to 5.82 eV, a spread of 12% of r²SCAN's value.", "in r²SCAN": {"form": "The guest is on a site of W, 0.12 Å from its centre. An atom of W (3.3 Å from the guest) lies off the sites, 2.12 Å from an atom of N.", "guest's nearest atoms' distances, Å": {"N": [2.11, 2.11, 2.25, 2.25]}, "guest's Bader charge, e": 1.31, "guest's Bader volume, Å³": 13.8, "guest's moment, μB": 0.0, "relaxation volume, Å³": 13.6, "atoms around the guest (x y z from it, Å)": "N -0.10 2.11 0.00; N 2.11 -0.10 0.00; N -2.24 -0.19 0.00; N -0.19 -2.24 0.00; W -0.08 1.98 -2.05; W -0.08 1.98 2.05; W 1.98 -0.08 -2.05; W 1.98 -0.08 2.05; W -2.16 -0.04 -2.11; W -2.16 -0.04 2.11; W -0.04 -2.16 -2.11; W -0.04 -2.16 2.11; W -2.32 -2.32 0.00; N 1.97 1.97 -2.05; N 1.97 1.97 2.05", "strain energy of the fixed cell, eV": 0.19}}}, "compared": {"W-rich": {"lowest of these sites": {"r²SCAN": "W site", "PBEsol": "W site", "RPBE": "W site", "optB86b-vdW": "W site"}, "each route's highest saddle over the guest on its lowest site, eV": {"as an interstitial": {"r²SCAN": 5.22, "PBEsol": 5.09, "RPBE": 5.1, "optB86b-vdW": 4.91}}}, "N-rich": {"lowest of these sites": {"r²SCAN": "W site", "PBEsol": "W site", "RPBE": "W site", "optB86b-vdW": "W site"}, "each route's highest saddle over the guest on its lowest site, eV": {"as an interstitial": {"r²SCAN": 6.18, "PBEsol": 6.19, "RPBE": 5.58, "optB86b-vdW": 5.99}}}}, "run_times": ["r²SCAN relaxation of the perfect supercell, in our DFT code (96 atoms): 46 s on 16 vCPUs (AMD EPYC).", "r²SCAN single points at the full cutoff, on the fine mesh with a search for lower electronic states, and on the coarse mesh, in our DFT code (96 atoms): 579 s on 16 vCPUs (AMD EPYC).", "single points in PBEsol, RPBE, optB86b-vdW, in our DFT code (96 atoms): 85 s on 8 vCPUs (AMD EPYC).", "relaxations of a reference crystal or molecule in each functional, in our DFT code, 8 runs (1 to 6 atoms): 8 to 54 s each on 8 vCPUs (AMD EPYC).", "a search for single sites' forms with the learned potential PET-OMat-S 1.0, which only proposes structures, 2 runs (96 atoms): 66 to 76 s each on 4 vCPUs (AMD EPYC).", "r²SCAN relaxations of one site, in our DFT code, 2 runs (96 atoms): 65 to 107 s each on 8 vCPUs (AMD EPYC 9755).", "r²SCAN single points at the full cutoff, on the fine mesh with a search for lower electronic states, and on the coarse mesh, in our DFT code, 6 runs (96 to 97 atoms): 35 to 43 s each on one H100.", "single points in PBEsol, RPBE, optB86b-vdW, in our DFT code, 3 runs (96 to 97 atoms): 12 to 24 s each on one H100.", "a search for forms and paths with the learned potential PET-OMat-S 1.0, which only proposes structures, 2 runs (97 atoms): 991 to 1,440 s each on 8 vCPUs (AMD EPYC, Intel Xeon).", "a stretch of the search for the lowest path, which is many r²SCAN relaxations and elastic bands, in our DFT code, 2 runs (97 atoms): 99 to 125 s each on one H100.", "a search for forms and paths with the learned potential PET-MAD-S 1.6, which only proposes structures (97 atoms): 3,922 s on 8 vCPUs (AMD EPYC)."]}